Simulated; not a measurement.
{"property": "segregation of a dopant, solute or vacancy to a planar fault", "host": "NiAl", "host_structure": "B2", "fault": "antiphase boundary on (1 1 2), with a shift of 1/2[1 1 -1]", "guest": "a vacancy of Ni", "series": ["Guests on sites of Ni at the antiphase boundary on (1 1 2), with a shift of 1/2[1 1 -1] in B2 NiAl"], "definition": "A segregation energy is that of the cell with the guest at a site, less that with it at the reference, 12.3 Å from the fault's middle. A negative one means that the fault binds the guest.", "method": "r²SCAN, with plane waves and PAW, in a fixed periodic cell of 168 sites, in which the faults lie 25 Å apart and the guest 8.1 Å from its images. The learned potential PET-MAD, which knows no charge, relaxed 15 starts, with the guest or its neighbours pushed off each site. r²SCAN relaxed every atom, from each ideal site, keeping each start's symmetry. The plane waves faded out smoothly about a cutoff of 480 eV, with Gaussian smearing of 0.2 eV, and energies are taken to zero width. It was relaxed on 3×3×1 k-points, and its energy is on 9×7×2. The DFT code's search for lower electronic states ran on each final structure, on the coarser mesh, and included magnetic ones. PBEsol and RPBE repeated the main sites as single points on r²SCAN's structures, at 360 and 360 eV. The structures were scaled by 0.999 for PBEsol and 1.018 for RPBE, which brings the pure host to that functional's own volume. There is no spin–orbit coupling, and no vibration or temperature. Neighbours are listed out to 3.03 Å, or to 1.22 times the nearest one's distance if that is more.", "known_errors": "These segregation energies haven't been checked against measurements. Wider or longer cells, or denser k-meshes, moved the energies of ten substitutional solutes in nonmagnetic elemental metals by 0.005 eV (5%) on average, and at most by 0.02. Larger cells weren't tried in compounds. A search with three times the starts and no symmetry changed one of 13 cases drawn at random, none of them an interstitial, by over 0.01 eV. That was Ni in TiN, by 0.06, which can leave its site in several directions. A metal's expansion is an estimate, corrected by the finer mesh's stress and a guessed stiffness, and can differ by 0.05 Å from its relaxed structure's.", "segregation_energy_on_the_site_nearest_the_fault's_middle_eV": {"r2SCAN": 0.251, "PBEsol": 0.256, "RPBE": 0.21}, "agreement": "The methods agree on the sign. They span 0.046, or 19% of their mean size.", "lowest_site_near_the_fault": {"height_ang": -1.81, "segregation_energy_eV": {"r2SCAN": -0.133, "PBEsol": -0.155, "RPBE": -0.141}}, "sites": [{"height_ang": -0.52, "segregation_energy_eV": {"r2SCAN": 0.251, "PBEsol": 0.256, "RPBE": 0.21}, "r2SCAN": {"without_the_guest": {"neighbours_ang": "2 Al at 2.458, 1 Al at 2.471, 1 Al at 2.496, 1 Ni at 2.552, 1 Al at 2.602, 2 Ni at 2.605, 2 Al at 2.738, 1 Ni at 2.805, 1 Al at 2.982", "bader_charge_e": -1.52}, "neighbours_ang": "3 Al at 2.347, 1 Ni at 2.376, 1 Al at 2.386, 2 Ni at 2.495, 1 Al at 2.673, 1 Ni at 2.800, 2 Al at 2.849, 1 Al at 2.996", "segregation_on_the_coarser_mesh_eV": 0.253}}, {"height_ang": -1.81, "segregation_energy_eV": {"r2SCAN": -0.133, "PBEsol": -0.155, "RPBE": -0.141}, "r2SCAN": {"without_the_guest": {"neighbours_ang": "3 Al at 2.423, 1 Al at 2.448, 2 Al at 2.476, 1 Al at 2.513, 1 Ni at 2.552, 2 Ni at 2.800, 1 Ni at 2.851", "bader_charge_e": -1.92}, "neighbours_ang": "2 Al at 2.250, 1 Al at 2.286, 1 Al at 2.327, 1 Ni at 2.455, 2 Al at 2.482, 1 Al at 2.542, 2 Ni at 2.844, 1 Ni at 2.875", "segregation_on_the_coarser_mesh_eV": -0.131}}, {"height_ang": -2.9, "segregation_energy_eV": {"r2SCAN": 0.042}, "r2SCAN": {"without_the_guest": {"neighbours_ang": "1 Al at 2.462, 1 Al at 2.468, 2 Al at 2.483, 3 Al at 2.491, 1 Al at 2.513, 2 Ni at 2.800, 1 Ni at 2.805, 1 Ni at 2.880, 2 Ni at 2.900", "bader_charge_e": -1.84}, "neighbours_ang": "1 Al at 2.329, 3 Al at 2.393, 2 Al at 2.447, 1 Al at 2.459, 1 Al at 2.487, 1 Ni at 2.846, 2 Ni at 2.876, 2 Ni at 2.914, 1 Ni at 2.952", "segregation_on_the_coarser_mesh_eV": 0.051}}, {"height_ang": -11.11, "segregation_energy_eV": {"r2SCAN": -0.022}, "r2SCAN": {"without_the_guest": {"neighbours_ang": "6 Al at 2.479, 2 Al at 2.482, 5 Ni at 2.864, 1 Ni at 2.869", "bader_charge_e": -1.94}, "neighbours_ang": "4 Al at 2.421, 1 Al at 2.426, 2 Al at 2.433, 1 Al at 2.438, 1 Ni at 2.893, 3 Ni at 2.900, 2 Ni at 2.906", "segregation_on_the_coarser_mesh_eV": -0.022}}, {"height_ang": -12.29, "role": "the reference", "stands_at_eV": 0.0, "r2SCAN": {"without_the_guest": {"neighbours_ang": "8 Al at 2.480, 6 Ni at 2.864", "bader_charge_e": -1.94}, "neighbours_ang": "2 Al at 2.420, 6 Al at 2.429, 2 Ni at 2.897, 4 Ni at 2.903"}}], "relaxation_volume_at_the_reference_from_the_cell's_pressure_r2SCAN_ang3": -2.8, "clean_fault_r2SCAN": {"energy_mJ_per_m2": 826, "expansion_along_the_normal_ang": 0.14, "volume_for_each_site_ang3": 11.81}, "perfect_crystal_r2SCAN": {"space_group": "Pm-3m (221)", "unstrained_cell_to_which_the_indices_refer": {"a_ang": 2.864, "b_ang": 2.864, "c_ang": 2.864, "alpha": 90.0, "beta": 90.0, "gamma": 90.0}, "bulk_modulus_at_fixed_shape_and_sites_GPa": 176}, "structures_r2SCAN": {"about": "The atoms are those nearest the guest, in Å from it, with z along the fault's normal.", "cell_ang": [[8.1, 0.0, 0.0], [0.0, 9.921, 0.0], [-2.025, -2.5, 24.695]], "at_a_height_of_-0.52_ang": ["Al 1.966 -0.466 -1.193", "Al -1.965 -0.467 -1.193", "Al 0.000 2.347 -0.117", "Ni -0.001 -0.732 2.260", "Al -0.001 -2.385 -0.088", "Ni -1.966 1.059 1.111", "Ni 1.967 1.059 1.110", "Al 0.000 1.046 -2.460", "Ni 0.000 -1.440 -2.401", "Al 2.101 -1.430 1.288", "Al -2.102 -1.430 1.288", "Al 0.000 1.738 2.440", "Ni 2.028 1.964 -1.317", "Ni -2.029 1.963 -1.316", "Ni 1.993 -2.961 -1.269", "Ni -1.995 -2.963 -1.269", "Al 0.000 -3.234 2.401", "Ni -4.049 -0.053 0.047", "Al 1.997 0.135 3.530", "Al -1.997 0.135 3.530", "Ni -2.019 0.227 -3.567", "Ni 2.020 0.228 -3.567", "Ni 0.000 3.518 -2.347", "Al 1.994 3.547 1.252", "Al -1.995 3.546 1.252", "Ni 2.032 -3.891 1.151", "Ni -2.031 -3.891 1.151"], "at_the_reference": ["Al 0.000 0.811 -2.280", "Al 0.000 -0.811 2.280", "Al -1.986 0.805 1.140", "Al 1.986 -0.805 -1.140", "Al -1.986 -0.805 -1.140", "Al 1.986 0.805 1.140", "Al 0.000 -2.431 0.000", "Al 0.000 2.431 0.000", "Ni 0.000 -1.672 -2.366", "Ni 0.000 1.672 2.366", "Ni -2.051 -1.678 1.185", "Ni 2.051 1.678 -1.185", "Ni -2.051 1.678 -1.184", "Ni 2.051 -1.678 1.184", "Ni -2.008 3.282 1.164", "Ni 2.008 -3.282 -1.164", "Ni -2.009 0.006 -3.483", "Ni -2.009 -3.283 -1.165", "Ni -2.009 -0.006 3.483", "Ni 2.009 0.006 -3.483", "Ni 2.009 3.283 1.165", "Ni 2.009 -0.006 3.483", "Ni 0.000 3.290 -2.322", "Ni 0.000 -3.290 2.322", "Ni 4.050 0.000 0.000"]}, "run_times": ["r²SCAN relaxation of the perfect crystal, in the DFT code (2 atoms): 16 s on 8 vCPUs (AMD EPYC).", "a search of a boundary's structures on the learned potential PET-MAD (42 atoms): 54 s on 16 vCPUs (AMD EPYC).", "r²SCAN relaxation of a fault, with single points of it and of the perfect crystal, in the DFT code (42 atoms): 952 s on 16 vCPUs (AMD EPYC).", "a search of a guest's sites and forms on the learned potential PET-MAD (168 atoms): 71 s on 16 vCPUs (AMD EPYC).", "r²SCAN runs of the wide cell without a guest, in the DFT code, 2 runs (168 atoms): 496 to 805 s each on 16 vCPUs (Intel Xeon 6975P-C).", "r²SCAN relaxation and single point of a guest at one site, in the DFT code, 5 runs (167 atoms): 998 to 1,717 s each on 32 vCPUs (AMD EPYC, AMD EPYC 9755, Intel Xeon).", "PBEsol search for the perfect crystal's volume, in the DFT code (2 atoms): 5 s on 8 vCPUs (AMD EPYC).", "PBEsol single points on r²SCAN's structures, in the DFT code, 3 runs (167 atoms): 546 to 1,464 s each on 16 vCPUs (AMD EPYC 9755, Intel Xeon 6975P-C).", "RPBE search for the perfect crystal's volume, in the DFT code (2 atoms): 7 s on 8 vCPUs (AMD EPYC).", "RPBE single points on r²SCAN's structures, in the DFT code (167 atoms): 1,044 s on 16 vCPUs (Intel Xeon Platinum 8488C).", "RPBE single points on r²SCAN's structures, in the DFT code, 2 runs (167 atoms): 814 to 853 s each on 32 vCPUs (AMD EPYC 9755)."]}